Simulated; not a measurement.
{"material": "R-3m MgAl₂Se₄(0001) on Pmmm KAuO₂(011)", "family": "junctions of semiconductors and insulators", "design": {"substrate": "KAuO2", "film": "MgAl2Se4", "fit": 1}, "method": "One abrupt interface between two stoichiometric slabs in vacuum, at 0 K, with the film strained to the substrate. Indices are on the axes of each space group's standard setting. Each crystal was relaxed beforehand in r²SCAN+rVV10 in VASP. The learned potential PET-MAD ranked its faces and endings, and with D3 chose the arrangement, and but for magnetic metals and some other magnets set the film's thinning and inner displacements and each slab's far face, which DFT holds as they are. r²SCAN+rVV10 in our DFT code (PAW, 480 eV, dipole correction) relaxed up to 6 Å on each side of the interface, and the same atoms of each slab alone, for up to three pairs of endings. The values are those of the pair with the highest work of separation less the cost of its two cuts, which is the potential's less what the bare slabs gain in DFT. Band edges are those of the unstrained bulk crystals in HSE06, plus any spin–orbit shift from r²SCAN in VASP, lined up by the atoms' potentials in each slab's middle, and followed to the interface along any field there.", "check_against_measurements": {"summary": "The valence offsets were compared with published measurements on 103 pairs, whatever face was measured, and the conduction offsets on 40, many of them derived from measured gaps. They were 0.91 and 0.93 eV off (root mean square). Half of the valence offsets were within 0.38 eV, but 19 missed by over 1 eV, and the worst by 3.9 eV. Sorted afterwards, those with a face that is said to be made neutral by a partly filled plane, or with a warning of a field, did no better than predicting no change, and those with a gap of over 6 eV were about 1.2 eV off. The work and the dipole are unchecked. About a fifth of the library was added after this comparison: most of its magnets, ordered alloys and semimetals, every crystal of over 24 atoms, and those with Pr, Nd or a noble gas.", "properties": {"valence offset": {"bar": "missed, with a mean error in a change of 0.92 eV, against a bar of 0.35 and 1.76 for predicting no change", "least_change_taken_as_resolved": "0.95 eV"}, "conduction offset": {"bar": "missed, with a mean error in a change of 0.70 eV, against a bar of 0.35 and 1.42 for predicting no change", "least_change_taken_as_resolved": "0.95 eV"}}}, "known_limit": "Our DFT code often warns that a k-mesh, which is shifted off Γ, lacks the crystal's symmetry. For 107 bulk crystals with that warning, the HSE06 gaps were within 0.1 eV of VASP's. Its effect on the slabs is untested.", "warnings": ["Nothing tests how far the two crystals would react in time, or whether this interface could be grown. Other faces, endings or oxygen contents can give very different values."], "substrate": {"formula": "KAuO2", "space_group": "Pmmm", "lattice_lengths_A": [3.025, 3.519, 5.806], "face": "(011)", "cells_in_the_ending": 1, "outer_planes_before_relaxing": "O, KAu at 0.7 Å, O at 1.4 Å", "on_the_relaxed_bare_face": "each element's outermost atom lies at a depth of 0.0 Å for O, 0.5 Å for Au and 0.5 Å for K", "hse06_gap_eV": 2.9, "r2scan_rvv10_gap_without_spin_orbit_coupling_eV": 1.52, "spin_orbit_coupling_included": true, "bare_ionisation_energy_eV": 6.01, "bare_electron_affinity_eV": 3.11}, "film": {"formula": "MgAl2Se4", "space_group": "R-3m", "lattice_lengths_A": [3.874, 3.874, 38.571], "face": "(0001)", "cells_in_the_ending": 1, "outer_planes_before_relaxing": "Se, Al at 1.1 Å", "on_the_relaxed_bare_face": "each element's outermost atom lies at a depth of 0.0 Å for Se, 1.0 Å for Al and 4.7 Å for Mg", "note": "The lattice lengths are the unstrained crystal's, and the bare levels the strained film's.", "hse06_gap_eV": 1.96, "r2scan_rvv10_gap_without_spin_orbit_coupling_eV": 1.75, "spin_orbit_coupling_included": true, "bare_ionisation_energy_eV": 5.48, "bare_electron_affinity_eV": 3.53}, "fit": "6 cells of MgAl₂Se₄(0001) on 4 of KAuO₂(011), with [10-10] along [01-1], in 82.1 Å² and 212 atoms; the film is strained by +4.1% and +1.2% in the plane and −1.2% along its normal", "values": {"valence_offset_eV": 0.57, "conduction_offset_eV": -0.37, "work_of_separation_J_per_m2": 0.29, "shortest_distance_across_A": 3.35, "interface_dipole_eV": 0.04, "alignment": "straddling (type I), with the lower conduction edge in MgAl₂Se₄ and the higher valence edge in MgAl₂Se₄"}, "standard_errors": {}, "definitions": {"valence_offset_eV": "The film's valence edge less the substrate's.", "conduction_offset_eV": "The film's conduction edge less the substrate's.", "work_of_separation_J_per_m2": "The energy to part the interface into two relaxed slabs, with the film still strained.", "shortest_distance_across_A": "The shortest distance between an atom of the substrate and one of the film.", "interface_dipole_eV": "How far joining raises the film's levels against the substrate's, from where a common vacuum level puts them."}, "search": ["the learned potential PET-MAD, with D3's dispersion, relaxed 32 placings, and has a work of separation of 0.32 J/m² for this one", "KAuO₂ ends, before relaxing and in one cell of its face, in O, KAu at 0.7 Å, O at 1.4 Å", "MgAl₂Se₄ ends, before relaxing and in one cell of its face, in Se, Al at 1.1 Å"], "other_endings": [], "bonding": "shortest distance across 3.35 Å (Se–O, the film's atom first); contacts within 1.17 times their covalent radii and 0.7 Å of both atoms' shortest: Se–K 3.7 per nm² at 3.45–3.56 Å", "structure": {"cell_A": [[0.0, 6.789, 0.0], [-12.1, 0.0, 0.0], [0.0, 0.0, 60.48]], "symbols": "O K Au O O K Au O O K Au O O K Au O O K Au O O K Au O O K Au O O K Au O O K Au O O K Au O O K Au O O K Au O O K Au O O K Au O O K Au O O K Au O O K Au O O K Au O O K Au O O K Au O O K Au O O K Au O O K Au O O K Au O O K Au O O K Au O O K Au O O K Au O O K Au O O K Au O O K Au O O K Au O Se Al Se Mg Se Al Se Se Al Se Mg Se Al Se Se Al Se Mg Se Al Se Se Al Se Mg Se Al Se Se Al Se Mg Se Al Se Se Al Se Mg Se Al Se Se Al Se Mg Se Al Se Se Al Se Mg Se Al Se Se Al Se Mg Se Al Se Se Al Se Mg Se Al Se Se Al Se Mg Se Al Se Se Al Se Mg Se Al Se", "substrate_atoms": 128, "positions_from_the_learned_potential_A": [[-7.56, 1.45, 6.77], [-9.07, 6.14, 7.33], [-9.07, 2.68, 7.23], [-7.56, 3.92, 7.73], [-7.56, 6.4, 9.67], [-9.07, 4.16, 10.25], [-9.07, 0.76, 10.32], [-7.56, 1.93, 10.96], [-7.56, 4.59, 12.59], [-9.07, 2.33, 13.28], [-9.07, 5.73, 13.28], [-7.56, 0.08, 13.98], [-7.56, 2.76, 15.6], [-9.07, 0.51, 16.29], [-9.07, 3.9, 16.29], [-7.56, 5.04, 16.99], [-7.56, 0.94, 18.61], [-9.07, 5.47, 19.3], [-9.07, 2.08, 19.3], [-7.56, 3.22, 20.0], [-7.56, 5.9, 21.62], [-9.07, 3.65, 22.31], [-9.07, 0.25, 22.31], [-7.56, 1.4, 23.01], [-7.56, 4.06, 24.64], [-9.07, 1.83, 25.33], [-9.08, 5.22, 25.28], [-7.56, 6.37, 25.94], [-7.57, 2.15, 27.77], [-9.07, 6.71, 28.24], [-9.07, 3.38, 28.31], [-7.55, 4.6, 28.81], [-4.53, 1.45, 6.77], [-6.04, 6.14, 7.33], [-6.05, 2.68, 7.23], [-4.53, 3.92, 7.73], [-4.54, 6.4, 9.67], [-6.05, 4.16, 10.25], [-6.05, 0.76, 10.32], [-4.54, 1.93, 10.96], [-4.54, 4.59, 12.59], [-6.05, 2.33, 13.28], [-6.05, 5.73, 13.28], [-4.54, 0.08, 13.98], [-4.54, 2.76, 15.6], [-6.05, 0.51, 16.29], [-6.05, 3.9, 16.29], [-4.54, 5.04, 16.99], [-4.54, 0.94, 18.61], [-6.05, 5.47, 19.3], [-6.05, 2.08, 19.3], [-4.54, 3.22, 20.0], [-4.54, 5.9, 21.62], [-6.05, 3.65, 22.31], [-6.05, 0.25, 22.31], [-4.54, 1.4, 23.01], [-4.54, 4.05, 24.65], [-6.05, 1.82, 25.34], [-6.05, 5.21, 25.3], [-4.54, 6.36, 25.96], [-4.54, 2.12, 27.78], [-6.05, 6.7, 28.29], [-6.05, 3.37, 28.29], [-4.53, 4.56, 28.82], [-1.51, 1.45, 6.77], [-3.02, 6.14, 7.33], [-3.02, 2.68, 7.23], [-1.51, 3.92, 7.73], [-1.51, 6.4, 9.67], [-3.02, 4.16, 10.25], [-3.02, 0.76, 10.32], [-1.51, 1.93, 10.96], [-1.51, 4.59, 12.59], [-3.02, 2.33, 13.28], [-3.02, 5.73, 13.28], [-1.51, 0.08, 13.98], [-1.51, 2.76, 15.6], [-3.02, 0.51, 16.29], [-3.02, 3.9, 16.29], [-1.51, 5.04, 16.99], [-1.51, 0.94, 18.61], [-3.02, 5.47, 19.3], [-3.02, 2.08, 19.3], [-1.51, 3.22, 20.0], [-1.51, 5.9, 21.62], [-3.02, 3.65, 22.31], [-3.02, 0.25, 22.31], [-1.51, 1.4, 23.01], [-1.51, 4.05, 24.65], [-3.02, 1.8, 25.33], [-3.03, 5.21, 25.31], [-1.51, 6.37, 25.96], [-1.5, 2.13, 27.77], [-3.02, 6.7, 28.35], [-3.02, 3.36, 28.28], [-1.52, 4.57, 28.81], [-10.58, 1.45, 6.77], [-12.09, 6.14, 7.33], [-12.1, 2.68, 7.23], [-10.58, 3.92, 7.73], [-10.59, 6.4, 9.67], [-12.1, 4.16, 10.25], [-12.1, 0.76, 10.32], [-10.59, 1.93, 10.96], [-10.59, 4.59, 12.59], [0.0, 2.33, 13.28], [0.0, 5.73, 13.28], [-10.59, 0.08, 13.98], [-10.59, 2.76, 15.6], [0.0, 0.51, 16.29], [0.0, 3.9, 16.29], [-10.59, 5.04, 16.99], [-10.59, 0.94, 18.61], [0.0, 5.47, 19.3], [0.0, 2.08, 19.3], [-10.59, 3.22, 20.0], [-10.59, 5.9, 21.62], [0.0, 3.65, 22.31], [0.0, 0.25, 22.31], [-10.59, 1.4, 23.01], [-10.59, 4.06, 24.64], [-12.1, 1.81, 25.34], [-0.0, 5.21, 25.29], [-10.59, 6.38, 25.94], [-10.58, 2.15, 27.77], [-12.1, 6.7, 28.28], [-12.1, 3.37, 28.29], [-10.59, 4.6, 28.8], [-7.01, 4.99, 53.71], [-5.0, 3.87, 52.69], [-5.0, 3.94, 50.4], [-7.02, 5.06, 49.0], [-7.01, 2.77, 47.6], [-5.0, 6.2, 45.31], [-7.02, 5.09, 44.3], [-7.02, 2.76, 41.01], [-7.02, 5.04, 39.99], [-7.02, 5.08, 37.7], [-5.0, 6.19, 36.3], [-5.0, 3.91, 34.87], [-5.01, 3.97, 32.58], [-5.01, 6.28, 31.63], [-11.05, 4.99, 53.71], [-9.03, 3.87, 52.69], [-9.03, 3.94, 50.4], [-11.05, 5.06, 49.0], [-11.05, 2.77, 47.6], [-9.03, 6.2, 45.31], [-11.05, 5.09, 44.3], [-11.05, 2.76, 41.01], [-11.05, 5.04, 39.99], [-11.05, 5.08, 37.7], [-9.03, 6.19, 36.3], [-9.03, 3.91, 34.87], [-9.04, 3.96, 32.58], [-9.04, 6.28, 31.63], [-9.03, 1.59, 53.71], [-7.02, 0.47, 52.69], [-7.01, 0.55, 50.4], [-9.03, 1.66, 49.0], [-9.03, 6.17, 47.6], [-7.02, 2.81, 45.31], [-9.03, 1.69, 44.3], [-9.03, 6.16, 41.01], [-9.03, 1.64, 39.99], [-9.03, 1.68, 37.7], [-7.02, 2.79, 36.3], [-7.02, 0.51, 34.93], [-7.02, 0.61, 32.65], [-7.02, 2.84, 31.58], [-2.98, 4.99, 53.71], [-0.97, 3.87, 52.69], [-0.96, 3.94, 50.4], [-2.98, 5.06, 49.0], [-2.98, 2.77, 47.6], [-0.97, 6.2, 45.31], [-2.98, 5.09, 44.3], [-2.98, 2.76, 41.01], [-2.98, 5.04, 39.99], [-2.98, 5.08, 37.7], [-0.97, 6.19, 36.3], [-0.96, 3.91, 34.87], [-0.97, 3.97, 32.58], [-0.96, 6.28, 31.63], [-0.96, 1.59, 53.71], [-11.05, 0.47, 52.69], [-11.05, 0.55, 50.4], [-0.97, 1.66, 49.0], [-0.96, 6.17, 47.6], [-11.05, 2.81, 45.31], [-0.97, 1.69, 44.3], [-0.97, 6.16, 41.01], [-0.97, 1.64, 39.99], [-0.97, 1.68, 37.7], [-11.05, 2.79, 36.3], [-11.05, 0.51, 34.93], [-11.05, 0.61, 32.65], [-11.05, 2.84, 31.58], [-5.0, 1.59, 53.71], [-2.98, 0.47, 52.69], [-2.98, 0.55, 50.4], [-5.0, 1.66, 49.0], [-5.0, 6.17, 47.6], [-2.98, 2.81, 45.31], [-5.0, 1.69, 44.3], [-5.0, 6.16, 41.01], [-5.0, 1.64, 39.99], [-5.0, 1.68, 37.7], [-2.98, 2.79, 36.3], [-2.98, 0.51, 34.93], [-2.99, 0.61, 32.65], [-2.99, 2.84, 31.58]], "relaxed_positions_A": [[-7.56, 1.45, 6.77], [-9.07, 6.14, 7.33], [-9.07, 2.68, 7.23], [-7.56, 3.92, 7.73], [-7.56, 6.4, 9.67], [-9.07, 4.16, 10.25], [-9.07, 0.76, 10.32], [-7.56, 1.93, 10.96], [-7.56, 4.59, 12.59], [-9.07, 2.33, 13.28], [-9.07, 5.73, 13.28], [-7.56, 0.08, 13.98], [-7.56, 2.76, 15.6], [-9.07, 0.51, 16.29], [-9.07, 3.9, 16.29], [-7.56, 5.04, 16.99], [-7.56, 0.94, 18.61], [-9.07, 5.47, 19.3], [-9.07, 2.08, 19.3], [-7.56, 3.22, 20.0], [-7.56, 5.9, 21.62], [-9.07, 3.65, 22.31], [-9.07, 0.25, 22.31], [-7.56, 1.4, 23.01], [-7.56, 4.06, 24.63], [-9.07, 1.83, 25.32], [-9.07, 5.22, 25.28], [-7.56, 6.37, 25.94], [-7.57, 2.15, 27.76], [-9.07, 6.71, 28.23], [-9.07, 3.39, 28.3], [-7.55, 4.59, 28.8], [-4.53, 1.45, 6.77], [-6.04, 6.14, 7.33], [-6.05, 2.68, 7.23], [-4.53, 3.92, 7.73], [-4.54, 6.4, 9.67], [-6.05, 4.16, 10.25], [-6.05, 0.76, 10.32], [-4.54, 1.93, 10.96], [-4.54, 4.59, 12.59], [-6.05, 2.33, 13.28], [-6.05, 5.73, 13.28], [-4.54, 0.08, 13.98], [-4.54, 2.76, 15.6], [-6.05, 0.51, 16.29], [-6.05, 3.9, 16.29], [-4.54, 5.04, 16.99], [-4.54, 0.94, 18.61], [-6.05, 5.47, 19.3], [-6.05, 2.08, 19.3], [-4.54, 3.22, 20.0], [-4.54, 5.9, 21.62], [-6.05, 3.65, 22.31], [-6.05, 0.25, 22.31], [-4.54, 1.4, 23.01], [-4.54, 4.05, 24.65], [-6.05, 1.82, 25.33], [-6.05, 5.21, 25.29], [-4.54, 6.36, 25.96], [-4.54, 2.13, 27.75], [-6.05, 6.7, 28.27], [-6.05, 3.37, 28.28], [-4.53, 4.56, 28.81], [-1.51, 1.45, 6.77], [-3.02, 6.14, 7.33], [-3.02, 2.68, 7.23], [-1.51, 3.92, 7.73], [-1.51, 6.4, 9.67], [-3.02, 4.16, 10.25], [-3.02, 0.76, 10.32], [-1.51, 1.93, 10.96], [-1.51, 4.59, 12.59], [-3.02, 2.33, 13.28], [-3.02, 5.73, 13.28], [-1.51, 0.08, 13.98], [-1.51, 2.76, 15.6], [-3.02, 0.51, 16.29], [-3.02, 3.9, 16.29], [-1.51, 5.04, 16.99], [-1.51, 0.94, 18.61], [-3.02, 5.47, 19.3], [-3.02, 2.08, 19.3], [-1.51, 3.22, 20.0], [-1.51, 5.9, 21.62], [-3.02, 3.65, 22.31], [-3.02, 0.25, 22.31], [-1.51, 1.4, 23.01], [-1.51, 4.05, 24.64], [-3.02, 1.81, 25.33], [-3.03, 5.21, 25.3], [-1.51, 6.36, 25.96], [-1.5, 2.13, 27.75], [-3.02, 6.7, 28.32], [-3.02, 3.36, 28.26], [-1.52, 4.57, 28.8], [-10.58, 1.45, 6.77], [-12.09, 6.14, 7.33], [-12.1, 2.68, 7.23], [-10.58, 3.92, 7.73], [-10.59, 6.4, 9.67], [-12.1, 4.16, 10.25], [-12.1, 0.76, 10.32], [-10.59, 1.93, 10.96], [-10.59, 4.59, 12.59], [0.0, 2.33, 13.28], [0.0, 5.73, 13.28], [-10.59, 0.08, 13.98], [-10.59, 2.76, 15.6], [0.0, 0.51, 16.29], [0.0, 3.9, 16.29], [-10.59, 5.04, 16.99], [-10.59, 0.94, 18.61], [0.0, 5.47, 19.3], [0.0, 2.08, 19.3], [-10.59, 3.22, 20.0], [-10.59, 5.9, 21.62], [0.0, 3.65, 22.31], [0.0, 0.25, 22.31], [-10.59, 1.4, 23.01], [-10.59, 4.06, 24.63], [-12.1, 1.82, 25.33], [-0.0, 5.21, 25.29], [-10.59, 6.37, 25.94], [-10.58, 2.15, 27.76], [-12.1, 6.71, 28.26], [-12.1, 3.38, 28.28], [-10.59, 4.6, 28.8], [-7.02, 4.99, 53.73], [-5.0, 3.87, 52.71], [-5.0, 3.94, 50.42], [-7.02, 5.06, 49.02], [-7.02, 2.77, 47.62], [-5.0, 6.21, 45.33], [-7.02, 5.09, 44.32], [-7.02, 2.76, 41.02], [-7.02, 5.04, 40.01], [-7.02, 5.08, 37.72], [-5.0, 6.19, 36.32], [-5.0, 3.91, 34.89], [-5.01, 3.97, 32.59], [-5.0, 6.29, 31.64], [-11.05, 4.99, 53.73], [-9.03, 3.87, 52.71], [-9.03, 3.94, 50.42], [-11.05, 5.06, 49.02], [-11.05, 2.77, 47.62], [-9.03, 6.21, 45.33], [-11.05, 5.09, 44.32], [-11.05, 2.76, 41.02], [-11.05, 5.04, 40.01], [-11.05, 5.08, 37.72], [-9.03, 6.19, 36.32], [-9.03, 3.91, 34.9], [-9.03, 3.97, 32.6], [-9.03, 6.28, 31.64], [-9.03, 1.59, 53.73], [-7.02, 0.48, 52.71], [-7.02, 0.55, 50.42], [-9.03, 1.66, 49.02], [-9.03, 6.17, 47.62], [-7.02, 2.81, 45.33], [-9.03, 1.69, 44.32], [-9.03, 6.16, 41.02], [-9.03, 1.64, 40.01], [-9.03, 1.68, 37.72], [-7.02, 2.79, 36.32], [-7.02, 0.51, 34.95], [-7.02, 0.61, 32.67], [-7.02, 2.84, 31.61], [-2.98, 4.99, 53.73], [-0.97, 3.87, 52.71], [-0.97, 3.94, 50.42], [-2.98, 5.06, 49.02], [-2.98, 2.77, 47.62], [-0.97, 6.21, 45.33], [-2.98, 5.09, 44.32], [-2.98, 2.76, 41.02], [-2.98, 5.04, 40.01], [-2.98, 5.08, 37.72], [-0.97, 6.19, 36.32], [-0.97, 3.91, 34.89], [-0.96, 3.97, 32.59], [-0.97, 6.29, 31.64], [-0.97, 1.59, 53.73], [-11.05, 0.48, 52.71], [-11.05, 0.55, 50.42], [-0.97, 1.66, 49.02], [-0.97, 6.17, 47.62], [-11.05, 2.81, 45.33], [-0.97, 1.69, 44.32], [-0.97, 6.16, 41.02], [-0.97, 1.64, 40.01], [-0.97, 1.68, 37.72], [-11.05, 2.79, 36.32], [-11.05, 0.51, 34.95], [-11.05, 0.61, 32.67], [-11.05, 2.84, 31.61], [-5.0, 1.59, 53.73], [-2.98, 0.48, 52.71], [-2.98, 0.55, 50.42], [-5.0, 1.66, 49.02], [-5.0, 6.17, 47.62], [-2.98, 2.81, 45.33], [-5.0, 1.69, 44.32], [-5.0, 6.16, 41.02], [-5.0, 1.64, 40.01], [-5.0, 1.68, 37.72], [-2.98, 2.79, 36.32], [-2.98, 0.51, 34.95], [-2.98, 0.61, 32.67], [-2.98, 2.84, 31.62]], "largest_force_eV_per_A": 0.016}, "run_times": ["structure search with the learned potential PET-MAD and D3 (212 atoms): 597 s on 16 vCPUs (AMD EPYC).", "r²SCAN+rVV10 potentials and edges of a bulk crystal in our DFT code, 2 runs (4 to 7 atoms): 5 to 10 s each on 16 vCPUs (AMD EPYC).", "HSE06 band edges of a bulk crystal in our DFT code, 2 runs (4 to 7 atoms): 8 to 10 s each on 16 vCPUs (AMD EPYC, Intel Xeon).", "r²SCAN+rVV10 relaxation of a slab in our DFT code, 3 runs (84 to 212 atoms): 99 to 1,035 s each on 16 vCPUs (AMD EPYC, Intel Xeon).", "r²SCAN+rVV10 single point of a slab in our DFT code, 3 runs (84 to 212 atoms): 61 to 440 s each on 16 vCPUs (AMD EPYC, Intel Xeon)."]}